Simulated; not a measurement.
{"step": "Al(CH3)ClF* → Al(CH3)F* + Cl*", "face": "D0₂₃-ZrAl₃(110)", "method": "r²SCAN+rVV10 single points in two plane-wave PAW programs, our DFT code and VASP 6.6.1 (at 600 eV, mostly on its GW or hard potentials, with real-space projectors and from a rough start in RPBE), on a saddle and the minima on its two sides, as rev-vdW-DF2 made them from a learned potential's path. They share the slab of 84 atoms, the k-mesh and the smearing. Both values are without spin, so that they can be compared. rev-vdW-DF2 found no moment at the saddle, though r²SCAN may have a lower, magnetic state. The minima needn't be the lowest states of the reactants and products, and a star marks what is adsorbed. This tests the programs, and says nothing of the functional's own error.", "bonded": {"before": "Al to 4 Al and 1 Zr; Cl to 1 Al; F to 1 Al", "top": "Al to 4 Al and 1 Zr; Cl to 1 Al; F to 1 Al", "after": "Al to 3 Al and 1 Zr; Cl to 2 Al; F to 1 Al"}, "top_above_the_minimum_before_it_eV": {"our DFT code": 0.172, "VASP": 0.173, "difference": "0.001 eV, 0.6% of their mean size"}, "top_above_the_minimum_after_it_eV": {"our DFT code": 0.15, "VASP": 0.151, "difference": "0.001 eV, 0.7% of their mean size"}, "run_times": ["r²SCAN+rVV10 single point on a slab in our DFT code, with a search for lower electronic states, 3 runs (91 atoms): 198 to 366 s each on 16 vCPUs (Intel Xeon)."]}